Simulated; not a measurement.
{"formula": "Ba4YRu3O12", "space_group": "Cm", "property": "altermagnetism and spin splitting", "method": {"name": "r²SCAN", "program": "dft", "known_error": "Its classing of a given order agreed with a second analysis for all 137 antiferromagnets in our tests, so it is as sure as the calculated order and structure."}, "notes": ["These values belong to the calculated collinear order, which may well not be the real one, and another order would have others.", "The remaining notes are on the crystal's structure and ground state.", "The crystal's structure is within 0.1 Å of space group C2/m.", "r²SCAN can choose the wrong magnetic order, or give one to a crystal that really has none."], "caution": "The crystal's structure or ground state is in some doubt; see the notes after the results.", "values": {"is_altermagnet": false, "largest_spin_moment_within_a_sphere_μB": 1.29}, "structure": {"cell": {"a": 10.228, "b": 5.876, "c": 10.216, "beta": 108.63}, "sites": [["Ba", "2a", 0, 0, 0], ["Ba", "2a", 0.1566, 0, 0.4605], ["Ba", "2a", 0.414, 0, 0.243], ["Ba", "2a", 0.5739, 0, 0.7069], ["Y", "2a", 0.2866, 0, 0.8531], ["Ru", "2a", 0.6956, 0, 0.0932], ["Ru", "2a", 0.7858, 0, 0.3516], ["Ru", "2a", 0.8778, 0, 0.6128], ["O", "2a", 0.073, 0, 0.7093], ["O", "2a", 0.5, 0, 0.9974], ["O", "2a", 0.6786, 0, 0.49], ["O", "2a", 0.895, 0, 0.2155], ["O", "4b", 0.1664, 0.2639, 0.2288], ["O", "4b", 0.2304, 0.2646, 0.9782], ["O", "4b", 0.3431, 0.2644, 0.727], ["O", "4b", 0.4079, 0.2694, 0.4763]], "relaxed_in": "r²SCAN", "starting_structure": "a guess, made by putting other elements into another crystal's structure, and relaxing or resizing it with learned potentials"}, "ground_state": {"method": "r²SCAN", "program": "dft", "energy_above_hull_meV_per_atom": 5, "magnetic_order": "antiferromagnetic"}, "notes_on_the_results": {"notes": ["In the calculated order, spins are parallel out to 2.50 Å, and opposed in all of the Ru2–Ru3 pairs at 2.53 Å. An element's sites are numbered as they come in the structure. The real crystal's pattern can be another.", "It isn't an altermagnet, since a translation takes one spin's atoms to the other's, which makes the two spins' bands the same at every k-point. None of the orders that were searched is one.", "The remaining notes are on the crystal's structure and ground state.", "The crystal's relaxation began in space group R-3m with 20 atoms in the primitive cell, and didn't keep that symmetry.", "Without a U, the gap in r²SCAN of a compound with moments on an open d shell can be several times too narrow.", "The ground state leaves out spin–orbit coupling, which is strong on Ru, and can change or remove the moments, and with them the order and any gap."]}}